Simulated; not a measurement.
{"formula": "K2PbRh2O6", "space_group": "C2/m", "property": "elastic stiffness", "method": {"name": "r²SCAN, from the stresses under strains of about 1% with the atoms relaxed, at 0 K", "program": "dft", "known_error": "In our tests of r²SCAN on semiconductors and insulators without moments, the bulk modulus was typically 6% from the measured one (167 crystals), and the shear modulus 4%, mostly too high (57)."}, "notes": ["The constants are the independent ones, in Voigt's notation, with x along a and y in the plane of a and b.", "The first three moduli are a polycrystal's, as Hill's means of Reuss's and Voigt's bounds, and they give the sound speeds and the Debye temperature. The hydrostatic bulk modulus is a single crystal's, in the limit of zero pressure. The minimum conductivity is Cahill's estimate of what vibrations alone would carry in the same solid fully disordered, at high temperature, and isn't the crystal's.", "An elastically stable crystal can still have unstable vibrations.", "The values leave out spin–orbit coupling.", "The remaining notes are on the crystal's structure and ground state.", "In our tests on compounds of Rh, Ir, Pd, Pt or Au with oxygen or a halogen, the gap in r²SCAN was typically 30 to 50% narrower than HSE06's, which may itself be too wide."], "caution": "Some of these results are doubtful; see the notes after them.", "values": {"bulk_modulus_GPa": 87.0, "shear_modulus_GPa": 44.0, "young_modulus_GPa": 113, "poisson_ratio": 0.28, "elastically_stable": true, "elastic_constants_GPa": {"C11": 207, "C12": 72.8, "C13": 34.4, "C22": 220, "C23": 42.6, "C33": 112, "C44": 32.6, "C55": 20.9, "C66": 70.2, "C15": -7.8, "C25": 13.2, "C35": 5.3, "C46": 10.3}, "density_g_per_cm3": 6.03, "hydrostatic_bulk_modulus_GPa": 80.9, "bulk_modulus_bounds_GPa": [80.9, 93.2], "shear_modulus_bounds_GPa": [37.3, 50.7], "universal_anisotropy_index": 1.9, "bulk_over_shear_modulus": 1.98, "young_moduli_along_x_y_z_GPa": [171, 176, 101], "linear_compressibilities_along_x_y_z_per_TPa": [2.7, 2.38, 7.29], "longitudinal_sound_speed_km_per_s": 4.92, "transverse_sound_speed_km_per_s": 2.7, "mean_sound_speed_km_per_s": 3.01, "debye_temperature_K": 366, "minimum_lattice_thermal_conductivity_W_per_m_K": 0.96}, "structure": {"cell": {"a": 5.504, "b": 9.68, "c": 6.372, "beta": 107.77}, "sites": [["K", "4g", 0, 0.1678, 0], ["Pb", "2c", 0, 0, 0.5], ["Rh", "4h", 0, 0.3337, 0.5], ["O", "4i", 0.2964, 0, 0.3275], ["O", "8j", 0.235, 0.1791, 0.67]], "relaxed_in": "r²SCAN", "starting_structure": "a guess, made by putting other elements into another crystal's structure, and relaxing or resizing it with learned potentials"}, "ground_state": {"method": "r²SCAN", "program": "dft", "energy_above_hull_meV_per_atom": 0, "magnetic_order": "none"}, "notes_on_the_results": {"notes": ["The crystal is so anisotropic that its polycrystal's shear modulus, and what follows from that, is only a rough guide."]}, "run_times": {"this_property": ["r²SCAN relaxation in a fixed cell for the elastic constants, 9 runs (11 atoms, 108 k-points): from 6 s (1 step) to 32 s (5 steps) on 16 vCPUs (Intel Xeon), summing to 2.3 min."]}}